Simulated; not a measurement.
{"formula": "Ra3As2S8", "space_group": "P-3m1", "property": "band gap", "method": {"name": "HSE06, without phonons or spin–orbit coupling, but for the values that name the coupling", "program": "dft", "known_error": "In our tests on 150 semiconductors to which it gave 1 to 4 eV, HSE06 missed the measured gap by 0.3 eV on average, and was up to about 1 eV too narrow in ionic ones."}, "notes": ["The change that spin–orbit coupling makes to the gap is from HSE06 made self-consistent with it.", "The remaining notes are on the crystal's structure and ground state.", "Nearly all the compounds of Ra from which the hull is built are copies of like elements' compounds, so a missing competing phase is likelier than usual."], "structure": {"cell": {"a": 6.813, "c": 8.985}, "sites": [["Ra", "1a", 0, 0, 0], ["Ra", "2d", "1/3", "2/3", 0.3715], ["As", "2d", "1/3", "2/3", 0.785], ["S", "2d", "1/3", "2/3", 0.0228], ["S", "6i", 0.1647, 0.8353, 0.69]], "relaxed_in": "r²SCAN+rVV10", "starting_structure": "a guess, made by putting other elements into another crystal's structure, with its cell estimated from like compounds, by learned potentials and a fit to DFT's volumes"}, "values": {"band_gap_eV": 2.33, "gap_type": "direct", "valence_top_at": "A", "conduction_bottom_at": "A", "least_direct_gap_eV": 2.33, "band_gap_with_spin_orbit_eV": 2.34, "least_direct_gap_with_spin_orbit_eV": 2.34}, "ground_state": {"method": "r²SCAN+rVV10", "program": "dft", "energy_above_hull_meV_per_atom": 0, "band_gap_eV": 1.59, "band_gap_with_spin_orbit_eV": 1.59, "magnetic_order": "none"}, "notes_on_the_results": {"notes": ["The valence bands are as high at Γ, to within 0.01 eV."]}, "run_times": {"this_property": ["HSE06 single point with band energies (13 atoms, 36 k-points, bands at 2 k-points): 42 s on 32 vCPUs (Intel Xeon).", "HSE06 single point (13 atoms, 18 k-points): 13 s on 16 vCPUs (Intel Xeon).", "HSE06+SOC single point (13 atoms, 18 k-points): 7.0 min on 32 vCPUs (Intel Xeon).", "Together these used 4.2 vCPU-hours."]}}